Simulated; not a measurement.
{"material": "Ia-3 Sc₂O₃(110) on Fm-3m NaCl(100)", "family": "junctions of semiconductors and insulators", "design": {"substrate": "NaCl", "film": "Sc2O3", "fit": 1}, "method": "One abrupt interface between two stoichiometric slabs in vacuum, at 0 K, with the film strained to the substrate. Indices are on the axes of each space group's standard setting. Each crystal was relaxed beforehand in r²SCAN+rVV10 in VASP. The learned potential PET-MAD ranked its faces and endings, and with D3 chose the arrangement, and but for magnetic metals and some other magnets set the film's thinning and inner displacements and each slab's far face, which DFT holds as they are. r²SCAN+rVV10 in our DFT code (PAW, 480 eV, dipole correction) relaxed up to 6 Å on each side of the interface, and the same atoms of each slab alone, for up to three pairs of endings. The values are those of the pair with the highest work of separation less the cost of its two cuts, which is the potential's less what the bare slabs gain in DFT. Band edges are those of the unstrained bulk crystals in HSE06, plus any spin–orbit shift from r²SCAN in VASP, lined up by the atoms' potentials in each slab's middle, and followed to the interface along any field there.", "check_against_measurements": {"summary": "The valence offsets were compared with published measurements on 103 pairs, whatever face was measured, and the conduction offsets on 40, many of them derived from measured gaps. They were 0.91 and 0.93 eV off (root mean square). Half of the valence offsets were within 0.38 eV, but 19 missed by over 1 eV, and the worst by 3.9 eV. Sorted afterwards, those with a face that is said to be made neutral by a partly filled plane, or with a warning of a field, did no better than predicting no change, and those with a gap of over 6 eV were about 1.2 eV off. The work and the dipole are unchecked. About a fifth of the library was added after this comparison: most of its magnets, ordered alloys and semimetals, every crystal of over 24 atoms, and those with Pr, Nd or a noble gas.", "properties": {"valence offset": {"bar": "missed, with a mean error in a change of 0.92 eV, against a bar of 0.35 and 1.76 for predicting no change", "least_change_taken_as_resolved": "0.95 eV"}, "conduction offset": {"bar": "missed, with a mean error in a change of 0.70 eV, against a bar of 0.35 and 1.42 for predicting no change", "least_change_taken_as_resolved": "0.95 eV"}}}, "known_limit": "Our DFT code often warns that a k-mesh, which is shifted off Γ, lacks the crystal's symmetry. For 107 bulk crystals with that warning, the HSE06 gaps were within 0.1 eV of VASP's. Its effect on the slabs is untested.", "warnings": ["Only those faces of Sc₂O₃ that have small cells were tried, so it may have one of lower energy.", "Nothing tests how far the two crystals would react in time, or whether this interface could be grown. Other faces, endings or oxygen contents can give very different values."], "substrate": {"formula": "NaCl", "space_group": "Fm-3m", "lattice_lengths_A": [5.551, 5.551, 5.551], "face": "(100)", "cells_in_the_ending": 1, "outer_planes_before_relaxing": "NaCl, NaCl at 2.8 Å", "on_the_relaxed_bare_face": "each element's outermost atom lies at a depth of 0.0 Å for Cl and 0.1 Å for Na", "hse06_gap_eV": 6.69, "r2scan_rvv10_gap_without_spin_orbit_coupling_eV": 6.02, "spin_orbit_coupling_included": false, "bare_ionisation_energy_eV": 7.54, "bare_electron_affinity_eV": 0.85}, "film": {"formula": "Sc2O3", "space_group": "Ia-3", "lattice_lengths_A": [9.841, 9.841, 9.841], "face": "(110)", "cells_in_the_ending": 1, "outer_planes_before_relaxing": "Sc₃O₃, ScO₃ at 0.4 Å, ScO₃ at 1.8 Å, Sc₃O₂ at 2.1 Å", "on_the_relaxed_bare_face": "each element's outermost atom lies at a depth of 0.0 Å for O and 0.2 Å for Sc", "note": "The lattice lengths are the unstrained crystal's, and the bare levels the strained film's.", "hse06_gap_eV": 5.69, "r2scan_rvv10_gap_without_spin_orbit_coupling_eV": 4.42, "spin_orbit_coupling_included": false, "bare_ionisation_energy_eV": 6.56, "bare_electron_affinity_eV": 0.88}, "fit": "2 cells of Sc₂O₃(110) on 9 of NaCl(100), with [1-1-1] along [01-3], in 138.7 Å² and 366 atoms; the film is strained by +3.6% and −2.3% in the plane and −0.3% along its normal", "values": {"valence_offset_eV": 1.03, "conduction_offset_eV": 0.03, "work_of_separation_J_per_m2": 0.56, "shortest_distance_across_A": 2.29, "interface_dipole_eV": 0.05, "alignment": "between types I and II, as the two conduction edges are nearly level"}, "standard_errors": {"work_of_separation_J_per_m2": 0.01, "valence_offset_eV": 0.07, "conduction_offset_eV": 0.07, "interface_dipole_eV": 0.01, "shortest_distance_across_A": 0.02}, "definitions": {"valence_offset_eV": "The film's valence edge less the substrate's.", "conduction_offset_eV": "The film's conduction edge less the substrate's.", "work_of_separation_J_per_m2": "The energy to part the interface into two relaxed slabs, with the film still strained.", "shortest_distance_across_A": "The shortest distance between an atom of the substrate and one of the film.", "interface_dipole_eV": "How far joining raises the film's levels against the substrate's, from where a common vacuum level puts them.", "standard_errors": "Rough allowances for tied endings, a field in a slab, charge in r²SCAN's bands or a semimetal's gap on the k-mesh. They aren't statistical, and leave out the method's own error."}, "search": ["the learned potential PET-MAD, with D3's dispersion, relaxed 32 placings of 2 pairs of endings, and has a work of separation of 0.65 J/m² for this one", "NaCl ends, before relaxing and in one cell of its face, in NaCl, NaCl at 2.8 Å", "Sc₂O₃ ends, before relaxing and in one cell of its face, in Sc₃O₃, ScO₃ at 0.4 Å, ScO₃ at 1.8 Å, Sc₃O₂ at 2.1 Å"], "other_endings": ["in the same DFT with Sc₂O₃ ending in ScO₃, Sc₃O₂ at 0.4 Å, O at 0.6 Å, Sc₃O₃ at 2.0 Å, which ranks 0.01 J/m² behind: valence offset +0.89 eV, conduction offset −0.11 eV, dipole +0.03 eV and work of separation 0.54 J/m², with a bare ionisation energy of 6.68 eV for Sc₂O₃ and O–Na nearest across (its joined cell's furthest atom, of Na, moved 1.22 Å; less sure, for a rearranged joined cell)", "another pair of endings ties with the first, in this ranking or in the potential's alone, so its values could have come first"], "bonding": "shortest distance across 2.29 Å (O–Na, the film's atom first); contacts within 1.17 times their covalent radii and 0.7 Å of both atoms' shortest: O–Na 5.8 per nm² at 2.29–2.56 Å, Sc–Cl 4.3 per nm² at 2.59–2.76 Å, Sc–Na 1.4 per nm² at 3.17–3.30 Å", "structure": {"cell_A": [[3.925, 7.851, 0.0], [-15.702, 3.925, 0.0], [0.0, 0.0, 51.84]], "symbols": "Na Cl Na Cl Na Cl Na Cl Na Cl Na Cl Na Cl Na Cl Na Cl Na Cl Na Cl Na Cl Na Cl Na Cl Na Cl Na Cl Na Cl Na Cl Na Cl Na Cl Na Cl Na Cl Na Cl Na Cl Na Cl Na Cl Na Cl Na Cl Na Cl Na Cl Na Cl Na Cl Na Cl Na Cl Na Cl Na Cl Na Cl Na Cl Na Cl Na Cl Na Cl Na Cl Na Cl Na Cl Na Cl Na Cl Na Cl Na Cl Na Cl Na Cl Na Cl Na Cl Na Cl Na Cl Na Cl Na Cl Na Cl Na Cl Na Cl Na Cl Na Cl Na Cl Na Cl O Sc O O Sc Sc O Sc O O Sc O O O Sc Sc O O O Sc O Sc O O Sc Sc O Sc O O Sc O O O Sc Sc O O O Sc O Sc O O Sc Sc O Sc O O Sc O O O Sc Sc O O O Sc O Sc O O Sc Sc O Sc O O Sc O O O Sc Sc O O O Sc O Sc O O Sc Sc O Sc O O Sc O O O Sc Sc O O O Sc O Sc O O Sc Sc O Sc O O Sc O O O Sc Sc O O O Sc O Sc O O Sc Sc O Sc O O Sc O O O Sc Sc O O O Sc O Sc O O Sc Sc O Sc O O Sc O O O Sc Sc O O O Sc O Sc O O Sc Sc O Sc O O Sc O O O Sc Sc O O O Sc O Sc O O Sc Sc O Sc O O Sc O O O Sc Sc O O O Sc O Sc O O Sc Sc O Sc O O Sc O O O Sc Sc O O O Sc O Sc O O Sc Sc O Sc O O Sc O O O Sc Sc O O O Sc", "substrate_atoms": 126, "positions_from_the_learned_potential_A": [[-7.85, 7.85, 6.71], [-9.81, 5.89, 6.61], [-9.8, 5.89, 9.42], [-11.77, 7.85, 9.45], [-11.78, 3.93, 12.22], [-9.81, 5.89, 12.22], [-9.81, 5.89, 14.99], [-7.85, 3.93, 14.99], [-11.78, 3.93, 17.77], [-9.81, 5.89, 17.77], [-9.89, 5.75, 20.52], [-11.81, 3.75, 20.6], [-12.11, 3.39, 23.37], [-10.12, 5.36, 23.68], [-11.77, 3.92, 6.71], [-9.81, 9.81, 6.61], [-9.8, 9.82, 9.42], [-15.7, 3.92, 9.45], [-11.78, 7.85, 12.22], [-9.81, 9.81, 12.22], [-9.81, 9.81, 14.99], [-7.85, 7.85, 14.99], [-11.78, 7.85, 17.77], [-9.81, 9.81, 17.77], [-9.88, 9.67, 20.51], [-11.81, 7.74, 20.55], [-11.95, 7.46, 23.34], [-10.07, 9.34, 23.34], [-3.92, 7.85, 6.71], [-5.89, 5.89, 6.61], [-5.88, 5.89, 9.42], [-7.85, 7.85, 9.45], [-7.85, 3.93, 12.22], [-5.89, 5.89, 12.22], [-5.89, 5.89, 14.99], [-3.93, 3.93, 14.99], [-7.85, 3.93, 17.77], [-5.89, 5.89, 17.77], [-5.86, 5.87, 20.6], [-7.9, 3.87, 20.7], [-7.87, 3.75, 23.54], [-6.08, 5.91, 23.39], [-7.85, 3.92, 6.71], [-5.89, 9.81, 6.61], [-5.88, 9.82, 9.42], [-11.77, 3.92, 9.45], [-7.85, 7.85, 12.22], [-5.89, 9.81, 12.22], [-5.89, 9.81, 14.99], [-3.93, 7.85, 14.99], [-7.85, 7.85, 17.77], [-5.89, 9.81, 17.77], [-5.92, 9.69, 20.55], [-7.93, 7.73, 20.65], [-8.27, 7.43, 23.51], [-6.02, 9.56, 23.48], [0.0, 7.85, 6.71], [-1.96, 5.89, 6.61], [-1.95, 5.89, 9.42], [-3.92, 7.85, 9.45], [-3.93, 3.93, 12.22], [-1.96, 5.89, 12.22], [-1.96, 5.89, 14.99], [-0.0, 3.93, 14.99], [-3.93, 3.93, 17.77], [-1.96, 5.89, 17.77], [-1.95, 6.0, 20.55], [-3.86, 4.02, 20.59], [-3.65, 4.4, 24.15], [-1.67, 6.36, 23.49], [-3.92, 3.92, 6.71], [-5.89, 1.96, 6.61], [-5.88, 1.97, 9.42], [-7.85, 3.92, 9.45], [-3.93, 7.85, 12.22], [-5.89, 1.96, 12.22], [-5.89, 1.96, 14.99], [-0.0, 7.85, 14.99], [-3.93, 7.85, 17.77], [-5.89, 1.96, 17.77], [-5.84, 2.05, 20.62], [-3.9, 7.9, 20.73], [-3.93, 7.94, 23.98], [-5.43, 2.38, 23.54], [-11.77, 7.85, 6.71], [-13.74, 5.89, 6.61], [-13.73, 5.89, 9.42], [0.0, 3.92, 9.45], [0.0, 0.0, 12.22], [-13.74, 5.89, 12.22], [-13.74, 5.89, 14.99], [-11.78, 3.93, 14.99], [0.0, 0.0, 17.77], [-13.74, 5.89, 17.77], [-13.74, 5.82, 20.44], [-15.69, 3.94, 20.46], [-11.55, 11.6, 23.11], [-13.77, 5.66, 23.11], [-11.77, 11.78, 6.71], [1.97, 5.89, 6.61], [1.97, 5.89, 9.42], [0.0, 7.85, 9.45], [-0.0, 3.93, 12.22], [1.96, 5.89, 12.22], [1.96, 5.89, 14.99], [-11.78, 7.85, 14.99], [-0.0, 3.93, 17.77], [1.96, 5.89, 17.77], [1.99, 5.94, 20.41], [0.03, 4.01, 20.45], [0.42, 4.15, 23.04], [2.04, 6.16, 23.03], [0.0, 3.92, 6.71], [-1.96, 1.96, 6.61], [-1.95, 1.97, 9.42], [-3.92, 3.92, 9.45], [-0.0, 7.85, 12.22], [-1.96, 1.96, 12.22], [-1.96, 1.96, 14.99], [3.93, 7.85, 14.99], [-0.0, 7.85, 17.77], [-1.96, 1.96, 17.77], [-1.93, 2.09, 20.5], [0.04, 7.99, 20.57], [0.36, 8.29, 23.3], [-1.59, 2.49, 23.41], [-4.99, 6.34, 45.23], [-8.34, 3.4, 44.97], [-5.55, 9.55, 45.15], [-3.91, 3.03, 45.04], [-8.92, 7.16, 44.81], [-4.05, 8.1, 44.81], [-7.83, 5.42, 44.97], [-3.58, 5.01, 44.65], [-2.44, 6.83, 44.68], [-6.86, 2.18, 44.66], [-6.28, 6.14, 43.66], [-0.44, 8.61, 43.45], [-9.4, 3.62, 43.32], [-7.67, 7.72, 43.37], [-6.36, 9.46, 43.25], [-5.36, 2.62, 43.36], [-2.17, 4.68, 43.1], [-4.97, 7.87, 43.03], [-4.92, 4.69, 43.12], [-1.34, 6.69, 43.01], [-6.86, 2.34, 41.86], [-8.88, 6.88, 41.73], [-7.27, 5.52, 41.8], [-2.84, 6.76, 41.56], [-8.41, 3.74, 41.48], [-3.5, 4.7, 41.5], [-4.18, 2.67, 41.49], [-4.02, 8.42, 41.25], [-5.63, 9.8, 41.23], [-9.95, 5.17, 41.19], [-5.73, 2.73, 40.05], [-2.1, 4.74, 39.96], [-7.97, 7.43, 39.97], [-4.83, 4.74, 39.89], [-6.54, 5.87, 39.81], [-1.63, 6.82, 39.79], [-5.22, 7.56, 39.71], [-7.44, 3.85, 39.64], [-2.64, 8.67, 39.62], [-6.66, 9.11, 39.55], [-0.13, 7.27, 38.38], [-3.47, 4.48, 38.31], [-4.63, 2.57, 38.3], [-5.23, 9.86, 38.16], [-3.99, 8.15, 38.06], [-8.9, 7.17, 38.06], [-2.75, 6.44, 37.97], [-8.43, 3.97, 37.82], [-7.27, 5.87, 37.83], [-7.85, 9.03, 37.75], [-1.32, 7.19, 36.58], [-5.34, 7.63, 36.51], [-4.46, 4.59, 36.48], [-2.75, 8.74, 36.42], [-5.36, 2.58, 36.32], [-6.34, 9.48, 36.34], [-7.07, 3.7, 36.24], [-3.94, 1.02, 36.16], [-9.8, 3.71, 36.17], [-6.17, 5.72, 36.08], [-1.96, 3.31, 34.92], [-3.96, 7.89, 34.85], [-2.35, 6.51, 34.86], [-7.72, 5.78, 34.65], [-3.5, 4.71, 34.59], [-8.4, 3.73, 34.6], [-5.16, 9.54, 34.54], [-3.03, 1.54, 34.34], [-4.64, 2.91, 34.33], [-5.03, 6.12, 34.27], [-6.71, 9.6, 33.11], [-7.01, 3.76, 33.02], [-3.06, 8.41, 33.03], [-9.74, 3.76, 32.95], [-1.64, 6.85, 32.87], [-6.54, 5.84, 32.85], [-0.32, 8.54, 32.77], [-2.53, 4.84, 32.71], [-7.54, 7.69, 32.68], [-5.68, 2.24, 32.61], [-5.03, 6.29, 31.44], [-8.38, 3.5, 31.37], [-5.61, 9.44, 31.36], [-4.25, 2.99, 31.22], [-8.9, 7.17, 31.13], [-3.99, 8.15, 31.13], [-7.66, 5.45, 31.03], [-3.52, 4.95, 30.88], [-2.37, 6.85, 30.89], [-6.87, 2.16, 30.81], [-6.21, 6.22, 29.65], [-0.47, 8.57, 29.62], [-9.38, 3.64, 29.56], [-7.66, 7.78, 29.49], [-6.34, 9.48, 29.41], [-5.38, 2.62, 29.42], [-2.18, 4.65, 29.33], [-4.91, 7.89, 29.25], [-4.92, 4.68, 29.25], [-1.3, 6.65, 29.2], [-6.9, 2.36, 27.98], [-8.85, 6.96, 27.89], [-7.26, 5.56, 27.95], [-2.87, 6.66, 27.76], [-8.39, 3.76, 27.62], [-3.56, 4.61, 27.61], [-4.23, 2.6, 27.65], [-4.01, 8.37, 27.4], [-5.65, 9.81, 27.44], [-9.91, 5.19, 27.3], [-5.85, 2.69, 26.21], [-2.12, 4.65, 26.07], [-7.92, 7.48, 26.05], [-4.93, 4.61, 26.13], [-6.48, 5.84, 26.04], [-1.72, 6.7, 26.11], [-5.26, 7.57, 26.02], [-7.47, 3.9, 25.8], [-2.51, 8.54, 25.88], [-6.72, 9.07, 25.91], [-14.8, 4.38, 45.23], [1.47, 5.36, 44.97], [0.34, 3.66, 45.15], [-9.8, 8.92, 45.04], [-3.03, 1.27, 44.81], [-13.86, 6.13, 44.81], [1.99, 7.38, 44.97], [-9.47, 10.89, 44.65], [-12.26, 4.87, 44.68], [-12.75, 8.07, 44.66], [-0.39, 0.25, 43.66], [-10.26, 6.65, 43.45], [0.42, 5.58, 43.32], [-1.78, 1.83, 43.37], [-0.47, 3.57, 43.25], [-11.25, 8.51, 43.36], [-8.06, 10.57, 43.1], [0.92, 1.98, 43.03], [-10.81, 10.58, 43.12], [-11.16, 4.73, 43.01], [-12.75, 8.23, 41.86], [-3.0, 1.0, 41.73], [2.55, 7.48, 41.8], [-12.65, 4.8, 41.56], [1.41, 5.7, 41.48], [-9.39, 10.59, 41.5], [-10.07, 8.55, 41.49], [-13.83, 6.46, 41.25], [0.26, 3.91, 41.23], [-0.14, 7.13, 41.19], [-11.61, 8.62, 40.05], [-7.99, 10.63, 39.96], [-2.08, 1.54, 39.97], [-10.72, 10.63, 39.89], [3.27, 7.83, 39.81], [-11.44, 4.86, 39.79], [0.67, 1.67, 39.71], [2.38, 5.82, 39.64], [-12.45, 6.7, 39.62], [-0.77, 3.22, 39.55], [-9.94, 5.31, 38.38], [-9.36, 10.37, 38.31], [-10.52, 8.46, 38.3], [0.66, 3.97, 38.16], [-13.8, 6.18, 38.06], [-3.01, 1.28, 38.06], [-12.56, 4.47, 37.97], [1.39, 5.93, 37.82], [2.54, 7.83, 37.83], [-1.96, 3.14, 37.75], [-11.13, 5.23, 36.58], [0.55, 1.74, 36.51], [-10.35, 10.48, 36.48], [-12.57, 6.78, 36.42], [-11.24, 8.47, 36.32], [-0.46, 3.59, 36.34], [2.74, 5.66, 36.24], [-9.82, 6.9, 36.16], [0.01, 5.67, 36.17], [3.64, 7.68, 36.08], [-7.85, 9.2, 34.92], [-13.78, 5.92, 34.85], [-12.16, 4.55, 34.86], [2.09, 7.74, 34.65], [-9.38, 10.6, 34.59], [1.41, 5.7, 34.6], [0.73, 3.65, 34.54], [-8.92, 7.43, 34.34], [-10.53, 8.8, 34.33], [-14.85, 4.15, 34.27], [-0.82, 3.71, 33.11], [2.81, 5.72, 33.02], [-12.87, 6.45, 33.03], [0.08, 5.72, 32.95], [-11.45, 4.88, 32.87], [3.28, 7.8, 32.85], [-10.13, 6.57, 32.77], [-8.42, 10.72, 32.71], [-1.66, 1.8, 32.68], [-11.57, 8.13, 32.61], [-14.85, 4.32, 31.44], [1.43, 5.46, 31.37], [0.28, 3.56, 31.36], [-10.13, 8.88, 31.22], [-3.01, 1.28, 31.13], [-13.8, 6.19, 31.13], [2.16, 7.42, 31.03], [-9.41, 10.84, 30.88], [-12.18, 4.89, 30.89], [-12.75, 8.05, 30.81], [-0.32, 0.33, 29.68], [-10.23, 6.65, 29.57], [0.39, 5.56, 29.59], [-1.79, 1.88, 29.49], [-0.46, 3.55, 29.42], [-11.23, 8.52, 29.43], [-8.04, 10.6, 29.28], [0.99, 2.0, 29.23], [-10.75, 10.61, 29.23], [-11.08, 4.74, 29.18], [-12.76, 8.22, 28.04], [-3.07, 0.96, 27.99], [2.46, 7.42, 28.13], [-12.59, 4.83, 27.69], [1.36, 5.63, 27.68], [-9.38, 10.63, 27.52], [-10.03, 8.58, 27.65], [-13.86, 6.42, 27.33], [0.21, 3.89, 27.42], [-0.19, 7.04, 27.31], [-11.69, 8.69, 26.35], [-7.88, 10.8, 25.9], [-2.17, 1.39, 26.22], [-10.83, 10.59, 26.18], [3.21, 7.73, 26.3], [-11.4, 4.98, 26.04], [0.5, 1.61, 26.12], [2.36, 5.88, 25.96], [-12.22, 6.8, 25.76], [-1.01, 2.94, 25.98]], "relaxed_positions_A": [[-7.85, 7.85, 6.71], [-9.81, 5.89, 6.61], [-9.8, 5.89, 9.42], [-11.77, 7.85, 9.45], [-11.78, 3.93, 12.22], [-9.81, 5.89, 12.22], [-9.81, 5.89, 14.99], [-7.85, 3.93, 14.99], [-11.78, 3.93, 17.77], [-9.81, 5.89, 17.77], [-9.89, 5.75, 20.57], [-11.81, 3.76, 20.59], [-12.11, 3.39, 23.41], [-10.12, 5.37, 23.67], [-11.77, 3.92, 6.71], [-9.81, 9.81, 6.61], [-9.8, 9.82, 9.42], [-15.7, 3.92, 9.45], [-11.78, 7.85, 12.22], [-9.81, 9.81, 12.22], [-9.81, 9.81, 14.99], [-7.85, 7.85, 14.99], [-11.78, 7.85, 17.77], [-9.81, 9.81, 17.77], [-9.87, 9.67, 20.52], [-11.81, 7.74, 20.54], [-11.97, 7.48, 23.38], [-10.07, 9.36, 23.32], [-3.92, 7.85, 6.71], [-5.89, 5.89, 6.61], [-5.88, 5.89, 9.42], [-7.85, 7.85, 9.45], [-7.85, 3.93, 12.22], [-5.89, 5.89, 12.22], [-5.89, 5.89, 14.99], [-3.93, 3.93, 14.99], [-7.85, 3.93, 17.77], [-5.89, 5.89, 17.77], [-5.86, 5.88, 20.62], [-7.9, 3.87, 20.69], [-7.87, 3.76, 23.56], [-6.09, 5.91, 23.39], [-7.85, 3.92, 6.71], [-5.89, 9.81, 6.61], [-5.88, 9.82, 9.42], [-11.77, 3.92, 9.45], [-7.85, 7.85, 12.22], [-5.89, 9.81, 12.22], [-5.89, 9.81, 14.99], [-3.93, 7.85, 14.99], [-7.85, 7.85, 17.77], [-5.89, 9.81, 17.77], [-5.91, 9.7, 20.57], [-7.92, 7.73, 20.63], [-8.28, 7.44, 23.56], [-6.02, 9.57, 23.47], [0.0, 7.85, 6.71], [-1.96, 5.89, 6.61], [-1.95, 5.89, 9.42], [-3.92, 7.85, 9.45], [-3.93, 3.93, 12.22], [-1.96, 5.89, 12.22], [-1.96, 5.89, 14.99], [0.0, 3.93, 14.99], [-3.93, 3.93, 17.77], [-1.96, 5.89, 17.77], [-1.95, 6.0, 20.58], [-3.86, 4.02, 20.58], [-3.66, 4.4, 24.19], [-1.67, 6.34, 23.49], [-3.92, 3.92, 6.71], [-5.89, 1.96, 6.61], [-5.88, 1.97, 9.42], [-7.85, 3.92, 9.45], [-3.93, 7.85, 12.22], [-5.89, 1.96, 12.22], [-5.89, 1.96, 14.99], [0.0, 7.85, 14.99], [-3.93, 7.85, 17.77], [-5.89, 1.96, 17.77], [-5.84, 2.05, 20.65], [-3.89, 7.9, 20.69], [-3.92, 7.97, 24.03], [-5.44, 2.37, 23.53], [-11.77, 7.85, 6.71], [-13.74, 5.89, 6.61], [-13.73, 5.89, 9.42], [0.0, 3.92, 9.45], [0.0, 0.0, 12.22], [-13.74, 5.89, 12.22], [-13.74, 5.89, 14.99], [-11.78, 3.93, 14.99], [0.0, 0.0, 17.77], [-13.74, 5.89, 17.77], [-13.73, 5.82, 20.45], [-15.69, 3.94, 20.45], [-11.57, 11.62, 23.13], [-13.77, 5.67, 23.1], [-11.77, 11.78, 6.71], [1.97, 5.89, 6.61], [1.97, 5.89, 9.42], [0.0, 7.85, 9.45], [0.0, 3.93, 12.22], [1.96, 5.89, 12.22], [1.96, 5.89, 14.99], [-11.78, 7.85, 14.99], [0.0, 3.93, 17.77], [1.96, 5.89, 17.77], [1.99, 5.95, 20.41], [0.03, 4.01, 20.44], [0.39, 4.15, 23.03], [2.03, 6.14, 23.03], [0.0, 3.92, 6.71], [-1.96, 1.96, 6.61], [-1.95, 1.97, 9.42], [-3.92, 3.92, 9.45], [0.0, 7.85, 12.22], [-1.96, 1.96, 12.22], [-1.96, 1.96, 14.99], [3.93, 7.85, 14.99], [0.0, 7.85, 17.77], [-1.96, 1.96, 17.77], [-1.93, 2.09, 20.52], [0.04, 7.98, 20.56], [0.35, 8.27, 23.34], [-1.6, 2.45, 23.41], [-4.99, 6.34, 45.26], [-8.34, 3.4, 44.99], [-5.55, 9.55, 45.17], [-3.91, 3.03, 45.06], [-8.92, 7.16, 44.83], [-4.05, 8.1, 44.83], [-7.83, 5.42, 44.99], [-3.58, 5.01, 44.67], [-2.44, 6.83, 44.7], [-6.87, 2.18, 44.68], [-6.28, 6.14, 43.68], [-0.44, 8.62, 43.47], [-9.4, 3.62, 43.35], [-7.67, 7.72, 43.39], [-6.36, 9.46, 43.27], [-5.36, 2.62, 43.38], [-2.17, 4.68, 43.12], [-4.97, 7.87, 43.05], [-4.92, 4.69, 43.14], [-1.35, 6.69, 43.04], [-6.86, 2.35, 41.88], [-8.89, 6.89, 41.75], [-7.27, 5.52, 41.82], [-2.84, 6.77, 41.58], [-8.41, 3.74, 41.5], [-3.51, 4.7, 41.52], [-4.18, 2.67, 41.51], [-4.02, 8.43, 41.27], [-5.63, 9.8, 41.25], [-9.95, 5.17, 41.21], [-5.73, 2.73, 40.07], [-2.1, 4.74, 39.98], [-7.97, 7.43, 39.99], [-4.83, 4.74, 39.91], [-6.54, 5.87, 39.83], [-1.63, 6.83, 39.81], [-5.22, 7.56, 39.73], [-7.44, 3.86, 39.66], [-2.64, 8.67, 39.64], [-6.66, 9.11, 39.57], [-0.13, 7.27, 38.4], [-3.47, 4.48, 38.33], [-4.63, 2.58, 38.32], [-5.23, 9.86, 38.18], [-3.99, 8.15, 38.08], [-8.9, 7.17, 38.08], [-2.75, 6.44, 37.99], [-8.43, 3.97, 37.84], [-7.27, 5.87, 37.85], [-7.85, 9.03, 37.77], [-1.32, 7.19, 36.6], [-5.34, 7.63, 36.53], [-4.47, 4.59, 36.51], [-2.76, 8.74, 36.44], [-5.36, 2.58, 36.34], [-6.35, 9.48, 36.36], [-7.07, 3.7, 36.26], [-3.94, 1.02, 36.18], [-9.8, 3.71, 36.19], [-6.18, 5.72, 36.1], [-1.96, 3.31, 34.94], [-3.97, 7.89, 34.88], [-2.35, 6.52, 34.88], [-7.72, 5.78, 34.67], [-3.5, 4.71, 34.62], [-8.4, 3.73, 34.62], [-5.16, 9.54, 34.56], [-3.03, 1.54, 34.36], [-4.65, 2.92, 34.35], [-5.04, 6.12, 34.29], [-6.71, 9.6, 33.13], [-7.01, 3.76, 33.04], [-3.06, 8.41, 33.05], [-9.74, 3.76, 32.98], [-1.64, 6.85, 32.89], [-6.54, 5.84, 32.87], [-0.32, 8.54, 32.79], [-2.53, 4.84, 32.73], [-7.55, 7.69, 32.7], [-5.68, 2.24, 32.63], [-5.04, 6.29, 31.46], [-8.38, 3.5, 31.39], [-5.61, 9.45, 31.38], [-4.25, 2.99, 31.24], [-8.9, 7.17, 31.15], [-3.99, 8.15, 31.15], [-7.66, 5.46, 31.05], [-3.52, 4.95, 30.91], [-2.37, 6.85, 30.91], [-6.87, 2.16, 30.83], [-6.22, 6.22, 29.67], [-0.47, 8.57, 29.64], [-9.38, 3.64, 29.58], [-7.66, 7.79, 29.5], [-6.34, 9.48, 29.43], [-5.38, 2.62, 29.44], [-2.18, 4.65, 29.35], [-4.9, 7.89, 29.26], [-4.92, 4.68, 29.27], [-1.3, 6.64, 29.22], [-6.9, 2.37, 28.0], [-8.85, 6.96, 27.91], [-7.26, 5.56, 27.97], [-2.87, 6.67, 27.78], [-8.39, 3.77, 27.64], [-3.56, 4.61, 27.63], [-4.23, 2.6, 27.67], [-4.02, 8.37, 27.41], [-5.65, 9.81, 27.45], [-9.91, 5.19, 27.32], [-5.85, 2.7, 26.24], [-2.12, 4.66, 26.08], [-7.92, 7.49, 26.06], [-4.93, 4.61, 26.14], [-6.49, 5.85, 26.06], [-1.72, 6.71, 26.14], [-5.25, 7.58, 26.02], [-7.48, 3.9, 25.81], [-2.51, 8.55, 25.9], [-6.72, 9.07, 25.92], [-14.8, 4.38, 45.26], [1.47, 5.36, 44.99], [0.34, 3.66, 45.17], [-9.8, 8.92, 45.06], [-3.03, 1.28, 44.83], [-13.86, 6.13, 44.83], [1.99, 7.38, 44.99], [-9.47, 10.9, 44.67], [-12.26, 4.87, 44.7], [-12.75, 8.07, 44.68], [-0.39, 0.25, 43.68], [-10.26, 6.65, 43.47], [0.41, 5.58, 43.35], [-1.78, 1.83, 43.39], [-0.47, 3.58, 43.27], [-11.25, 8.51, 43.38], [-8.06, 10.57, 43.12], [0.91, 1.98, 43.05], [-10.81, 10.58, 43.14], [-11.16, 4.73, 43.04], [-12.75, 8.23, 41.88], [-3.0, 1.0, 41.75], [2.54, 7.48, 41.82], [-12.65, 4.8, 41.58], [1.41, 5.7, 41.5], [-9.39, 10.59, 41.52], [-10.07, 8.56, 41.51], [-13.83, 6.46, 41.27], [0.26, 3.91, 41.25], [-0.14, 7.13, 41.21], [-11.62, 8.62, 40.07], [-7.99, 10.63, 39.98], [-2.08, 1.54, 39.99], [-10.72, 10.63, 39.91], [3.27, 7.83, 39.83], [-11.45, 4.86, 39.81], [0.66, 1.67, 39.73], [2.37, 5.82, 39.66], [-12.45, 6.71, 39.64], [-0.77, 3.22, 39.57], [-9.94, 5.31, 38.4], [-9.36, 10.37, 38.33], [-10.52, 8.46, 38.32], [0.66, 3.98, 38.18], [-13.8, 6.19, 38.08], [-3.01, 1.28, 38.08], [-12.56, 4.47, 37.99], [1.38, 5.93, 37.84], [2.54, 7.84, 37.85], [-1.96, 3.14, 37.77], [-11.13, 5.23, 36.6], [0.55, 1.74, 36.53], [-10.35, 10.48, 36.51], [-12.57, 6.78, 36.44], [-11.25, 8.47, 36.34], [-0.46, 3.59, 36.36], [2.74, 5.67, 36.26], [-9.82, 6.91, 36.18], [0.01, 5.67, 36.19], [3.64, 7.68, 36.1], [-7.85, 9.2, 34.94], [-13.78, 5.93, 34.88], [-12.16, 4.55, 34.88], [2.09, 7.74, 34.67], [-9.39, 10.6, 34.62], [1.41, 5.7, 34.62], [0.73, 3.65, 34.56], [-8.92, 7.43, 34.36], [-10.53, 8.8, 34.35], [-14.85, 4.15, 34.29], [-0.82, 3.71, 33.13], [2.81, 5.72, 33.04], [-12.88, 6.45, 33.05], [0.08, 5.73, 32.98], [-11.45, 4.89, 32.89], [3.27, 7.81, 32.87], [-10.13, 6.58, 32.79], [-8.42, 10.73, 32.73], [-1.66, 1.8, 32.7], [-11.57, 8.13, 32.63], [-14.85, 4.33, 31.46], [1.43, 5.46, 31.39], [0.28, 3.56, 31.38], [-10.14, 8.88, 31.24], [-3.01, 1.28, 31.15], [-13.8, 6.19, 31.15], [2.16, 7.42, 31.05], [-9.41, 10.84, 30.91], [-12.18, 4.89, 30.91], [-12.76, 8.05, 30.83], [-0.32, 0.33, 29.7], [-10.23, 6.66, 29.59], [0.4, 5.56, 29.61], [-1.79, 1.88, 29.51], [-0.46, 3.55, 29.44], [-11.23, 8.52, 29.45], [-8.04, 10.6, 29.3], [0.99, 2.0, 29.24], [-10.76, 10.61, 29.25], [-11.08, 4.75, 29.19], [-12.76, 8.23, 28.06], [-3.07, 0.96, 28.01], [2.46, 7.42, 28.14], [-12.6, 4.83, 27.71], [1.36, 5.64, 27.7], [-9.37, 10.63, 27.54], [-10.03, 8.58, 27.67], [-13.87, 6.43, 27.35], [0.21, 3.88, 27.44], [-0.19, 7.04, 27.33], [-11.69, 8.69, 26.37], [-7.87, 10.8, 25.91], [-2.16, 1.4, 26.24], [-10.83, 10.6, 26.21], [3.2, 7.73, 26.3], [-11.41, 4.98, 26.06], [0.5, 1.61, 26.12], [2.35, 5.88, 25.97], [-12.21, 6.81, 25.77], [-1.0, 2.94, 25.99]], "largest_force_eV_per_A": 0.064}, "run_times": ["structure search with the learned potential PET-MAD and D3 (366 atoms): 774 s on 16 vCPUs (AMD EPYC).", "r²SCAN+rVV10 potentials and edges of a bulk crystal in our DFT code, 2 runs (2 to 40 atoms): 4 to 10 s each on 16 vCPUs (AMD EPYC, Intel Xeon).", "HSE06 band edges of a bulk crystal in our DFT code (2 atoms): 5 s on 16 vCPUs (Intel Xeon).", "HSE06 band edges of a bulk crystal in our DFT code (40 atoms): 41 s on 60 vCPUs (AMD EPYC).", "r²SCAN+rVV10 relaxation of a slab in our DFT code, 5 runs (126 to 366 atoms): 64 to 1,474 s each on 16 vCPUs (AMD EPYC, Intel Xeon).", "r²SCAN+rVV10 single point of a slab in our DFT code, 2 runs (366 atoms): 375 to 410 s each on 60 vCPUs (AMD EPYC).", "r²SCAN+rVV10 single point of a slab in our DFT code, 3 runs (126 to 240 atoms): 95 to 328 s each on 16 vCPUs (AMD EPYC, Intel Xeon)."]}